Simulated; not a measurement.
{"formula": "Ba2Pt3AgSi4", "space_group": "P-4m2", "property": "Bader charges", "method": {"name": "r²SCAN, with Bader's analysis of the density", "program": "our DFT code", "known_error": "In our tests on over 100 crystals, our DFT code's and VASP's mean charges of an element differed by 0.01 e in the median, and by about 0.3 e at most, in perchlorates, where our DFT code's match a calculation with all the electrons."}, "notes": ["Sites are numbered by element in the order of the structure's list, and are given only where an element's atoms differ by 0.05 e or more.", "A Bader charge is not an oxidation state: in a salt it's usually smaller, and in an alloy it also counts how the atoms share the space.", "Our own script averages the atoms' charges, and gives any maximum of the density on a bond between two like atoms of a non-metal or metalloid to those atoms.", "Electrons between the atoms, as in an electride, count as an atom's unless the density has a maximum there.", "The values leave out spin–orbit coupling."], "values": {"mean_charges_e": {"Ba": 1.26, "Pt": -1.35, "Ag": -0.27, "Si": 0.46}, "charges_of_unlike_sites_e": {"Pt1": -1.08, "Pt2": -1.49, "Si1": 0.69, "Si2": 0.67, "Si3": 0.23}, "mean_basin_volumes_Å3": {"Ba": 22.8, "Pt": 24.6, "Ag": 19.1, "Si": 15.4}}, "structure": {"cell": {"a": 4.447, "c": 10.12}, "sites": [["Ba", "2g", 0, 0.5, 0.2542], ["Pt", "1a", 0, 0, 0], ["Pt", "2g", 0, 0.5, 0.614], ["Ag", "1b", 0.5, 0.5, 0], ["Si", "1c", 0.5, 0.5, 0.5], ["Si", "1d", 0, 0, 0.5], ["Si", "2g", 0, 0.5, 0.8701]], "relaxed_in": "r²SCAN", "starting_structure": "a guess, made by putting other elements into a known structure and scaling its cell"}, "ground_state": {"method": "r²SCAN", "program": "our DFT code", "energy_above_hull_meV_per_atom": 149, "magnetic_order": "none"}, "run_times": {"this_property": ["Our DFT code, r²SCAN single point with Bader charges (10 atoms, 432 k-points): 35 s on 4 vCPUs (AMD EPYC)."]}}